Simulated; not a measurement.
{"material": "Fd-3m Pd₁₃Te₃(100) on P4/nmm NaMgAs(001)", "family": "metals on semiconductors and insulators", "design": {"substrate": "NaMgAs", "film": "Pd13Te3", "fit": 1}, "method": "One abrupt interface between two stoichiometric slabs in vacuum, at 0 K, with the film strained to the substrate. Indices are on the axes of each space group's standard setting. Each crystal was relaxed beforehand in r²SCAN+rVV10 in VASP. The learned potential PET-MAD ranked its faces and endings, and with D3 chose the arrangement, and but for magnetic metals and some other magnets set the film's thinning and inner displacements and each slab's far face, which DFT holds as they are. r²SCAN+rVV10 in our DFT code (PAW, 480 eV, dipole correction) relaxed up to 6 Å on each side of the interface, and the same atoms of each slab alone, for up to three pairs of endings. The values are those of the pair with the highest work of separation less the cost of its two cuts, which is the potential's less what the bare slabs gain in DFT. Band edges are those of the unstrained bulk crystals in HSE06, plus any spin–orbit shift from r²SCAN in VASP, lined up by the atoms' potentials in each slab's middle, and followed to the interface along any field there.", "check_against_measurements": {"summary": "The barriers were compared with published measurements on 249 pairs, whatever face was measured and with a pair's two barriers related by its measured gap, and were 0.45 eV off for electrons and 0.53 for holes (root mean square), with the largest misses on wide gaps. Their differences between two substrates under one metal beat predicting none, though for electrons only narrowly without the gaps of over 5 eV, but those between two metals on one substrate didn't: they were 0.44 eV off against 0.38, though 70% of those measured at 0.2 eV or more had the right sign. The works were compared with those of 62 pairs, mostly from liquid drops on ceramics or glass and then raised by 28% (the median by which the solid metals' calculated surface energies exceed their liquids' measured surface tensions), and were 0.76 J/m² too high on average, most of all on nitrides, SiC and diamond, and their differences were worse than predicting none (1.04 against 0.54 J/m²). The dipole is unchecked. Where two metals' barriers were calculated to differ by 0.65 eV or more, the measured difference was typically a third of that, so a ranking of metals is the calculation's, and may not hold in real contacts. The 25 electron barriers that were calculated at 0.6 eV or less, with 1.5 eV or more for holes, were 0.5 eV too low on average. About a fifth of the library was added after this comparison: most of its magnets, ordered alloys and semimetals, every crystal of over 24 atoms, and those with Pr, Nd or a noble gas. Eleven electron barriers with those metals, seven of them Cr's, were then 0.77 eV off, or 0.43 without Cr on BN, which was 2.2 eV too low. Three more were stopped unfinished.", "properties": {"electron barrier": {"bar": "missed, with an error in a change of substrate of 0.63 eV, against a bar of 0.40 and 1.31 for predicting no change", "least_change_taken_as_resolved": "0.65 eV"}, "hole barrier": {"bar": "missed, with an error in a change of substrate of 0.80 eV, against a bar of 0.40 and 1.71 for predicting no change", "least_change_taken_as_resolved": "0.8 eV"}}, "failed": {"a barrier's change between two metals on one substrate": "an error of 0.44 eV, against a bar of 0.40 and 0.38 for predicting no change", "work of separation": "an error in a change of 1.04 J/m², against a bar of 0.45 and 0.54 for predicting no change"}}, "known_limit": "Against measurements of liquid metals on crystals with a gap, this method's works of separation did worse than predicting no change. They are those of ideal, clean faces, and can be many times the measured ones, above all on diamond, SiC and nitrides.", "warnings": ["Only those faces of Pd₁₃Te₃ that have small cells were tried, so it may have one of lower energy.", "Nothing tests how far the two crystals would react in time, or whether this interface could be grown. Other faces, endings or oxygen contents can give very different values."], "caution": "Some of these results are doubtful; see the notes after them.", "substrate": {"formula": "NaMgAs", "space_group": "P4/nmm", "lattice_lengths_A": [4.365, 4.365, 7.084], "face": "(001)", "cells_in_the_ending": 1, "outer_planes_before_relaxing": "Na, As at 1.0 Å, Mg₂ at 2.6 Å", "on_the_relaxed_bare_face": "each element's outermost atom lies at a depth of 0.0 Å for Na, 0.9 Å for As and 2.5 Å for Mg", "hse06_gap_eV": 1.76, "r2scan_rvv10_gap_without_spin_orbit_coupling_eV": 1.73, "spin_orbit_coupling_included": true, "bare_ionisation_energy_eV": 3.2, "bare_electron_affinity_eV": 1.44}, "film": {"formula": "Pd13Te3", "space_group": "Fd-3m", "lattice_lengths_A": [12.745, 12.745, 12.745], "face": "(100)", "cells_in_the_ending": 1, "outer_planes_before_relaxing": "Pd₆Te, Pd at 0.3 Å, Pd₆Te₂ at 1.8 Å", "on_the_relaxed_bare_face": "each element's outermost atom lies at a depth of 0.0 Å for Te and 0.5 Å for Pd", "note": "The lattice lengths are the unstrained crystal's, and the bare levels the strained film's.", "bare_work_function_eV": 4.84}, "fit": "1 cell of Pd₁₃Te₃(100) on 4 of NaMgAs(001), with [01-1] along [100], in 76.2 Å² and 136 atoms; the film is strained by −3.1% and −3.1% in the plane and +5.8% along its normal", "values": {"electron_barrier_eV": 0.81, "hole_barrier_eV": 0.95, "work_of_separation_J_per_m2": 1.35, "shortest_distance_across_A": 2.44, "interface_dipole_eV": 2.59}, "standard_errors": {}, "definitions": {"electron_barrier_eV": "The substrate's conduction edge less the Fermi level.", "hole_barrier_eV": "The Fermi level less the substrate's valence edge.", "work_of_separation_J_per_m2": "The energy to part the interface into two relaxed slabs, with the film still strained.", "shortest_distance_across_A": "The shortest distance between an atom of the substrate and one of the film.", "interface_dipole_eV": "How far joining raises the film's levels against the substrate's, from where a common vacuum level puts them."}, "search": ["the learned potential PET-MAD, with D3's dispersion, relaxed 30 placings of 3 pairs of endings, and has a work of separation of 1.54 J/m² for this one", "NaMgAs ends, before relaxing and in one cell of its face, in Na, As at 1.0 Å, Mg₂ at 2.6 Å", "Pd₁₃Te₃ ends, before relaxing and in one cell of its face, in Pd₆Te, Pd at 0.3 Å, Pd₆Te₂ at 1.8 Å"], "other_endings": ["in the same DFT with Pd₁₃Te₃ ending in Pd₃Te, Pd₆Te at 1.7 Å, Pd at 1.9 Å (the cut goes through a plane of Pd₆Te₂, and leaves it partly filled, with Pd₃Te), which ranks 0.25 J/m² behind: electron barrier 1.10 eV, hole barrier 0.66 eV, dipole +2.23 eV and work of separation 1.10 J/m², with a bare work function of 4.77 eV for Pd₁₃Te₃ and Pd–As nearest across (its joined cell's furthest atom, of Na, moved 1.73 Å; less sure, for a rearranged joined cell and the start of a reaction or of mixing)", "in the same DFT with Pd₁₃Te₃ ending in Pd₃Te, Pd₆Te at 1.6 Å, Pd at 1.8 Å (the cut goes through a plane of Pd₆Te₂, and leaves it partly filled, with Pd₃Te), which ranks 0.32 J/m² behind: electron barrier 1.16 eV, hole barrier 0.60 eV, dipole +2.10 eV and work of separation 1.04 J/m², with a bare work function of 4.70 eV for Pd₁₃Te₃ and Pd–As nearest across (its joined cell's furthest atom, of Pd, moved 1.78 Å; less sure, for a rearranged joined cell)"], "bonding": "shortest distance across 2.44 Å (Pd–As, the film's atom first); contacts within 1.17 times their covalent radii and 0.7 Å of both atoms' shortest: Pd–As 9.2 per nm² at 2.44–2.71 Å, Pd–Na 21.0 per nm² at 2.67–3.28 Å, Pd–Mg 2.6 per nm² at 2.69–2.70 Å, Te–Na 7.9 per nm² at 3.28–3.48 Å", "structure": {"cell_A": [[8.731, 0.0, 0.0], [0.0, 8.731, 0.0], [0.0, 0.0, 46.08]], "symbols": "Na As Mg Mg As Na Na As Mg Mg As Na Na As Mg Mg As Na Na As Mg Mg As Na Na As Mg Mg As Na Na As Mg Mg As Na Na As Mg Mg As Na Na As Mg Mg As Na Na As Mg Mg As Na Na As Mg Mg As Na Na As Mg Mg As Na Na As Mg Mg As Na Pd Pd Pd Pd Te Te Pd Pd Pd Pd Pd Pd Pd Pd Te Pd Pd Pd Pd Pd Te Te Pd Pd Pd Pd Pd Pd Pd Pd Te Pd Pd Pd Pd Pd Te Te Pd Pd Pd Pd Pd Pd Pd Pd Te Pd Pd Pd Pd Pd Te Te Pd Pd Pd Pd Pd Pd Pd Pd Te Pd", "substrate_atoms": 72, "positions_from_the_learned_potential_A": [[8.72, 2.19, 6.69], [2.17, 0.0, 7.61], [8.72, 8.73, 9.17], [2.17, 2.18, 9.17], [8.72, 2.18, 10.7], [2.18, 0.0, 11.71], [0.0, 2.18, 13.62], [2.18, 0.0, 14.67], [0.0, 0.0, 16.21], [2.18, 2.18, 16.21], [0.0, 2.18, 17.75], [2.18, 0.0, 18.8], [0.0, 2.18, 20.71], [2.14, 0.02, 21.76], [8.68, 0.01, 23.23], [2.2, 2.18, 23.31], [0.04, 2.18, 24.91], [2.55, 8.59, 25.63], [8.72, 6.55, 6.69], [2.17, 4.37, 7.61], [8.72, 4.36, 9.17], [2.17, 6.55, 9.17], [8.72, 6.55, 10.7], [2.18, 4.37, 11.71], [0.0, 6.55, 13.62], [2.18, 4.37, 14.67], [0.0, 4.37, 16.21], [2.18, 6.55, 16.21], [0.0, 6.55, 17.75], [2.18, 4.37, 18.8], [0.0, 6.55, 20.71], [2.14, 4.33, 21.76], [8.68, 4.34, 23.23], [2.19, 6.54, 23.2], [0.01, 6.55, 24.88], [2.55, 4.52, 25.63], [4.36, 2.19, 6.69], [6.54, 0.0, 7.61], [4.35, 8.73, 9.17], [6.54, 2.18, 9.17], [4.36, 2.18, 10.7], [6.55, 0.0, 11.71], [4.37, 2.18, 13.62], [6.55, 0.0, 14.67], [4.37, 0.0, 16.21], [6.55, 2.18, 16.21], [4.37, 2.18, 17.75], [6.55, 0.0, 18.8], [4.37, 2.18, 20.71], [6.55, 0.04, 21.73], [4.41, 0.01, 23.22], [6.54, 2.18, 23.44], [4.33, 2.18, 24.88], [5.72, 8.53, 26.6], [4.36, 6.55, 6.69], [6.54, 4.37, 7.61], [4.35, 4.36, 9.17], [6.54, 6.55, 9.17], [4.36, 6.55, 10.7], [6.55, 4.37, 11.71], [4.37, 6.55, 13.62], [6.55, 4.37, 14.67], [4.37, 4.37, 16.21], [6.55, 6.55, 16.21], [4.37, 6.55, 17.75], [6.55, 4.37, 18.8], [4.37, 6.55, 20.71], [6.55, 4.32, 21.73], [4.41, 4.34, 23.22], [6.55, 6.54, 23.28], [4.37, 6.54, 24.64], [5.72, 4.55, 26.62], [5.49, 6.54, 39.38], [1.77, 6.54, 39.39], [3.63, 8.64, 39.18], [3.63, 4.43, 39.18], [7.99, 4.27, 39.36], [7.99, 0.09, 39.36], [1.49, 2.17, 39.25], [5.76, 2.18, 39.24], [7.99, 2.18, 37.72], [7.99, 6.54, 37.8], [5.94, 4.46, 37.66], [1.31, 8.61, 37.67], [1.31, 4.46, 37.67], [5.94, 8.62, 37.67], [3.62, 2.17, 37.88], [3.63, 6.54, 37.42], [3.63, 4.1, 36.15], [3.63, 0.25, 36.15], [5.81, 2.18, 35.99], [1.45, 2.17, 35.99], [1.4, 6.54, 36.0], [5.85, 6.54, 36.0], [7.99, 0.14, 35.87], [7.99, 4.21, 35.88], [7.99, 6.54, 34.42], [3.63, 6.54, 34.33], [5.7, 8.62, 34.33], [1.56, 4.47, 34.34], [1.55, 8.61, 34.33], [5.7, 4.47, 34.33], [7.99, 2.18, 34.33], [3.63, 2.18, 34.2], [1.27, 2.16, 32.77], [5.98, 2.19, 32.77], [8.02, 4.36, 32.63], [8.03, 8.72, 32.64], [3.61, 8.69, 32.65], [3.61, 4.39, 32.64], [5.85, 6.54, 32.62], [1.21, 6.53, 32.48], [3.61, 6.55, 30.93], [3.68, 2.18, 31.07], [1.58, 0.13, 30.95], [5.72, 4.26, 31.06], [5.73, 0.1, 31.07], [1.57, 4.21, 30.96], [7.69, 6.56, 30.92], [8.04, 2.17, 30.78], [7.64, 8.62, 29.13], [7.66, 4.47, 29.16], [1.13, 6.53, 29.61], [5.76, 6.54, 29.07], [5.92, 2.19, 29.15], [1.6, 2.17, 29.26], [3.95, 4.22, 29.06], [3.98, 0.16, 29.05], [3.31, 2.19, 27.25], [8.19, 2.18, 27.59], [1.38, 4.41, 28.01], [8.46, 0.01, 25.92], [8.45, 4.35, 25.9], [1.39, 8.66, 28.03], [3.26, 6.55, 28.11], [8.16, 6.54, 27.42]], "relaxed_positions_A": [[8.72, 2.19, 6.69], [2.17, 0.0, 7.61], [8.72, 8.73, 9.17], [2.17, 2.18, 9.17], [8.72, 2.18, 10.7], [2.18, 0.0, 11.71], [0.0, 2.18, 13.62], [2.18, 0.0, 14.67], [0.0, 0.0, 16.21], [2.18, 2.18, 16.21], [0.0, 2.18, 17.75], [2.18, 0.0, 18.8], [0.0, 2.18, 20.71], [2.15, 0.03, 21.76], [8.68, 0.02, 23.25], [2.2, 2.18, 23.32], [0.05, 2.18, 24.93], [2.53, 8.6, 25.66], [8.72, 6.55, 6.69], [2.17, 4.37, 7.61], [8.72, 4.36, 9.17], [2.17, 6.55, 9.17], [8.72, 6.55, 10.7], [2.18, 4.37, 11.71], [0.0, 6.55, 13.62], [2.18, 4.37, 14.67], [0.0, 4.37, 16.21], [2.18, 6.55, 16.21], [0.0, 6.55, 17.75], [2.18, 4.37, 18.8], [0.0, 6.55, 20.71], [2.15, 4.33, 21.76], [8.68, 4.34, 23.25], [2.21, 6.55, 23.21], [0.02, 6.55, 24.86], [2.53, 4.49, 25.66], [4.36, 2.19, 6.69], [6.54, 0.0, 7.61], [4.35, 8.73, 9.17], [6.54, 2.18, 9.17], [4.36, 2.18, 10.7], [6.55, 0.0, 11.71], [4.37, 2.18, 13.62], [6.55, 0.0, 14.67], [4.37, 0.0, 16.21], [6.55, 2.18, 16.21], [4.37, 2.18, 17.75], [6.55, 0.0, 18.8], [4.37, 2.18, 20.71], [6.56, 0.05, 21.72], [4.41, 0.01, 23.24], [6.54, 2.18, 23.46], [4.33, 2.18, 24.88], [5.69, 8.57, 26.69], [4.36, 6.55, 6.69], [6.54, 4.37, 7.61], [4.35, 4.36, 9.17], [6.54, 6.55, 9.17], [4.36, 6.55, 10.7], [6.55, 4.37, 11.71], [4.37, 6.55, 13.62], [6.55, 4.37, 14.67], [4.37, 4.37, 16.21], [6.55, 6.55, 16.21], [4.37, 6.55, 17.75], [6.55, 4.37, 18.8], [4.37, 6.55, 20.71], [6.56, 4.31, 21.72], [4.41, 4.35, 23.24], [6.56, 6.55, 23.3], [4.38, 6.55, 24.67], [5.69, 4.52, 26.7], [5.5, 6.54, 39.45], [1.78, 6.54, 39.46], [3.63, 8.65, 39.25], [3.64, 4.43, 39.25], [7.99, 4.27, 39.43], [8.0, 0.1, 39.43], [1.5, 2.18, 39.31], [5.77, 2.19, 39.31], [8.0, 2.18, 37.78], [8.0, 6.55, 37.86], [5.95, 4.47, 37.73], [1.32, 8.62, 37.73], [1.32, 4.47, 37.73], [5.95, 8.63, 37.74], [3.63, 2.17, 37.95], [3.63, 6.54, 37.48], [3.64, 4.1, 36.21], [3.63, 0.26, 36.21], [5.82, 2.18, 36.05], [1.45, 2.18, 36.05], [1.41, 6.54, 36.07], [5.86, 6.55, 36.06], [8.0, 0.15, 35.94], [8.0, 4.21, 35.94], [8.0, 6.54, 34.48], [3.64, 6.55, 34.4], [5.7, 8.62, 34.4], [1.56, 4.47, 34.4], [1.56, 8.61, 34.4], [5.71, 4.47, 34.4], [8.0, 2.18, 34.4], [3.63, 2.18, 34.27], [1.28, 2.17, 32.84], [5.99, 2.19, 32.84], [8.05, 4.36, 32.67], [8.05, 8.72, 32.67], [3.6, 8.68, 32.7], [3.6, 4.41, 32.7], [5.86, 6.55, 32.7], [1.2, 6.54, 32.52], [3.61, 6.55, 30.96], [3.67, 2.18, 31.15], [1.58, 0.15, 30.96], [5.73, 4.26, 31.14], [5.73, 0.11, 31.14], [1.58, 4.2, 30.97], [7.66, 6.56, 30.96], [8.06, 2.17, 30.83], [7.64, 8.65, 29.2], [7.66, 4.45, 29.22], [1.1, 6.53, 29.67], [5.76, 6.54, 29.11], [5.93, 2.18, 29.19], [1.69, 2.18, 29.23], [3.93, 4.24, 29.17], [3.94, 0.11, 29.17], [3.44, 2.18, 27.28], [8.29, 2.18, 27.6], [1.36, 4.42, 28.06], [8.41, -0.01, 25.93], [8.42, 4.37, 25.93], [1.35, 8.66, 28.07], [3.24, 6.54, 28.11], [8.14, 6.54, 27.48]], "largest_force_eV_per_A": 0.019}, "notes_on_the_results": {"warnings": ["The joined cell has rearranged, moving an atom of Pd in Pd₁₃Te₃ by 3.0 Å, and another search could end elsewhere.", "Alone, the slab of Pd₁₃Te₃ has rearranged, moving an atom of Te by 1.3 Å. Its bare levels are that slab's, and the work is measured against it."]}, "run_times": ["structure search with the learned potential PET-MAD and D3 (136 atoms): 345 s on 16 vCPUs (AMD EPYC).", "r²SCAN+rVV10 potentials and edges of a bulk crystal in our DFT code (6 atoms): 4 s on 16 vCPUs (AMD EPYC).", "HSE06 band edges of a bulk crystal in our DFT code (6 atoms): 12 s on 16 vCPUs (AMD EPYC).", "r²SCAN+rVV10 relaxation of a slab in our DFT code, 7 runs (64 to 136 atoms): 57 to 311 s each on 16 vCPUs (AMD EPYC, Intel Xeon).", "r²SCAN+rVV10 single point of a slab in our DFT code, 7 runs (64 to 136 atoms): 41 to 1,720 s each on 16 vCPUs (AMD EPYC, Intel Xeon)."]}